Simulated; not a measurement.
{"formula": "SrInSn", "space_group": "P-6m2", "property": "plasma frequency and Fermi velocity", "method": {"name": "r²SCAN", "program": "The DFT code and BoltzTraP2 26.3.1", "known_error": "In our tests on 28 metals, its plasma frequencies missed the measured ones by 13% in the median and were mostly too high, most of all in the magnets Fe and FeSn, at 1.7 and 2.6 times the measured."}, "notes": ["BoltzTraP2 interpolated the bands from 192 irreducible k-points. The sums over the Fermi surface are at 300 K, without spin–orbit coupling. The plasma frequency is Drude's, unscreened. All electrons are taken to have one mean free path λ, which isn't calculated. Correlations that make electrons heavier are left out."], "caution": "The crystal's structure or ground state is in some doubt; see the notes after the results.", "structure": {"cell": {"a": 4.826, "c": 4.788}, "sites": [["Sr", "1a", 0, 0, 0], ["In", "1d", "1/3", "2/3", 0.5], ["Sn", "1f", "2/3", "1/3", 0.5]], "relaxed_in": "r²SCAN", "starting_structure": "a guess, made by putting other elements into a known structure and scaling its cell"}, "values": {"plasma_frequency_eV": 4.48, "rms_fermi_velocity_1e5_m_per_s": 8.01, "resistivity_times_mean_free_path_1e-16_ohm_m2": 20.4, "lowest_plasma_frequency_eV": 3.07, "highest_plasma_frequency_eV": 5.04, "resistivity_times_mean_free_path_along_best_axis_1e-16_ohm_m2": 16.6, "resistivity_times_mean_free_path_along_worst_axis_1e-16_ohm_m2": 37.0}, "ground_state": {"method": "r²SCAN", "program": "dft", "energy_above_hull_meV_per_atom": 97, "magnetic_order": "none"}, "notes_on_the_results": {"notes": ["The plasma frequency is 5.04 eV in the ab plane and 3.07 along c, with a root mean square of 4.48. On their own k-mesh, these sums have 0.38 states per eV and atom at the Fermi level.", "The resistivity times λ is 16.6 × 10⁻¹⁶ Ω m² in the ab plane and 37.0 along c, with a harmonic mean of 20.4.", "The remaining notes are on the crystal's structure and ground state.", "The crystal lies 97 meV per atom above another structure of this formula, one built by analogy with a form of SrGaSn, in space group P6_3/mmc."]}, "run_times": {"this_property": ["r²SCAN single point with band energies, 3 runs (3 atoms, 8×8×8 k-mesh): from 23 s (bands at 84 k-points) to 39 s (bands at 320 k-points) on 4 vCPUs (Intel Xeon), summing to 86 s.", "BoltzTraP2, band interpolation and Boltzmann transport, 2 runs (3 atoms, 3 bands): 7 s (84 irreducible k-points) and 9 s (192 irreducible k-points) on 4 vCPUs (Intel Xeon).", "Together these used 6.8 vCPU-minutes."]}}